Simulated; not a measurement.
{"series": "Diffusion of the O interstitial, at charge -2, along grain boundaries of ZrO2 (monoclinic)", "what_changes": "the boundary", "about": "These values are gathered from the members' own records, and the series may have further members that aren't given here. A pair of members is compared in the methods that have both. The methods disagree on it if two put it in opposite orders, each by more than any stated margin, and it's otherwise too close to tell if one is within that margin. Signs are counted likewise. A percentage is null where the mean size is within the margin. Agreement between methods doesn't show that they're right.", "quantities": [{"quantity": "migration barrier in the easiest direction, in eV", "methods_and_checks": ["r²SCAN forms and saddles in the DFT code, from a learned potential's search, with the other methods as single points on those structures, scaled to their own lattices. They're at 0 K, with one defect in a small periodic cell. Each migration barrier counts from the lowest state in its own cell, so a boundary that binds the mover can have a higher one than the crystal and still carry more. A migration barrier leaves out the cost of forming the defect. A charged cell has no correction for its images. No antisites were sought. DD-PBE0 is a dielectric-dependent hybrid, whose share of exact exchange, 0.206, is one over r²SCAN's electronic permittivity of the host. This sort missed its lab check, of migration barriers in oxides. The mean error of r²SCAN was 2.69 eV for 6 measured activation energies, none in HfO₂ (75% of their size, with all of ours too low). Differences between movers in one oxide were off by 2.33 eV, or 166% of their measured size. A measured one can include the cost of forming the defect, which a migration barrier doesn't."], "members": [{"member": "(100) twin boundary", "r²SCAN": 0.17, "HSE06": 0.19, "DD-PBE0": 0.19, "PBEsol": 0.17}, {"member": "(110) twin boundary", "note": "For the O interstitial, at the boundary: the two grains differ in potential, which draws its charge to one side, and which a real boundary's space charge would partly screen.", "r²SCAN": 0.44, "HSE06": 0.44, "DD-PBE0": 0.43, "PBEsol": 0.49}, {"member": "(101) twin boundary", "r²SCAN": 0.56, "HSE06": 0.57, "DD-PBE0": 0.56, "PBEsol": 0.53}, {"member": "(-111) twin boundary", "note": "For the O interstitial, at the boundary: the two grains differ in potential, which draws its charge to one side, and which a real boundary's space charge would partly screen.", "r²SCAN": 1.35, "HSE06": 1.41, "DD-PBE0": 1.39, "PBEsol": 1.28}], "agreement": {"margin": 0.05, "all methods": {"on_each_member's_sign": {"agree": 4, "disagree": 0}, "on_each_pair's_order": {"agree": 5, "disagree": 0, "too_close_to_tell": 1}}, "HSE06 against r²SCAN": {"on_each_member's_sign": {"agree": 4, "disagree": 0}, "on_each_pair's_order": {"agree": 6, "disagree": 0}, "mean_difference": 0.0225, "mean_absolute_difference_as_percent_of_the_mean_size": 3.6, "mean_absolute_difference_in_changes_between_members_as_percent_of_their_mean_size": 5.2}, "DD-PBE0 against r²SCAN": {"on_each_member's_sign": {"agree": 4, "disagree": 0}, "on_each_pair's_order": {"agree": 6, "disagree": 0}, "mean_difference": 0.0125, "mean_absolute_difference_as_percent_of_the_mean_size": 2.8, "mean_absolute_difference_in_changes_between_members_as_percent_of_their_mean_size": 4.6}, "PBEsol against r²SCAN": {"on_each_member's_sign": {"agree": 4, "disagree": 0}, "on_each_pair's_order": {"agree": 5, "disagree": 0, "too_close_to_tell": 1}, "mean_difference": -0.0125, "mean_absolute_difference_as_percent_of_the_mean_size": 6.0, "mean_absolute_difference_in_changes_between_members_as_percent_of_their_mean_size": 10.7}}}, {"quantity": "migration barrier in the easiest direction less the perfect crystal's, in eV", "methods_and_checks": ["r²SCAN forms and saddles in the DFT code, from a learned potential's search, with the other methods as single points on those structures, scaled to their own lattices. They're at 0 K, with one defect in a small periodic cell. Each migration barrier counts from the lowest state in its own cell, so a boundary that binds the mover can have a higher one than the crystal and still carry more. A migration barrier leaves out the cost of forming the defect. A charged cell has no correction for its images. No antisites were sought. DD-PBE0 is a dielectric-dependent hybrid, whose share of exact exchange, 0.206, is one over r²SCAN's electronic permittivity of the host. This sort missed its lab check, of migration barriers in oxides. The mean error of r²SCAN was 2.69 eV for 6 measured activation energies, none in HfO₂ (75% of their size, with all of ours too low). Differences between movers in one oxide were off by 2.33 eV, or 166% of their measured size. A measured one can include the cost of forming the defect, which a migration barrier doesn't."], "members": [{"member": "(100) twin boundary", "r²SCAN": -0.03, "HSE06": -0.02, "DD-PBE0": -0.02, "PBEsol": -0.03}, {"member": "(110) twin boundary", "note": "For the O interstitial, at the boundary: the two grains differ in potential, which draws its charge to one side, and which a real boundary's space charge would partly screen.", "r²SCAN": 0.24, "HSE06": 0.22, "DD-PBE0": 0.22, "PBEsol": 0.29}, {"member": "(101) twin boundary", "r²SCAN": 0.36, "HSE06": 0.35, "DD-PBE0": 0.34, "PBEsol": 0.33}, {"member": "(-111) twin boundary", "note": "For the O interstitial, at the boundary: the two grains differ in potential, which draws its charge to one side, and which a real boundary's space charge would partly screen.", "r²SCAN": 1.15, "HSE06": 1.19, "DD-PBE0": 1.17, "PBEsol": 1.08}], "agreement": {"margin": 0.05, "all methods": {"on_each_member's_sign": {"agree": 3, "disagree": 0, "too_close_to_tell": 1}, "on_each_pair's_order": {"agree": 5, "disagree": 0, "too_close_to_tell": 1}}, "HSE06 against r²SCAN": {"on_each_member's_sign": {"agree": 3, "disagree": 0, "too_close_to_tell": 1}, "on_each_pair's_order": {"agree": 6, "disagree": 0}, "mean_difference": 0.005, "mean_absolute_difference_as_percent_of_the_mean_size": 4.5, "mean_absolute_difference_in_changes_between_members_as_percent_of_their_mean_size": 5.5}, "DD-PBE0 against r²SCAN": {"on_each_member's_sign": {"agree": 3, "disagree": 0, "too_close_to_tell": 1}, "on_each_pair's_order": {"agree": 6, "disagree": 0}, "mean_difference": -0.0025, "mean_absolute_difference_as_percent_of_the_mean_size": 3.9, "mean_absolute_difference_in_changes_between_members_as_percent_of_their_mean_size": 4.1}, "PBEsol against r²SCAN": {"on_each_member's_sign": {"agree": 3, "disagree": 0, "too_close_to_tell": 1}, "on_each_pair's_order": {"agree": 5, "disagree": 0, "too_close_to_tell": 1}, "mean_difference": -0.0125, "mean_absolute_difference_as_percent_of_the_mean_size": 8.4, "mean_absolute_difference_in_changes_between_members_as_percent_of_their_mean_size": 10.7}}}]}